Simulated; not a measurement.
{"material": "amorphous Si₅₆Al₃₂Sr₁₂ oxide", "family": "silicate, aluminate and oxynitride glasses", "design": {"Al": 32, "Mg": 0, "Sr": 12, "La": 0, "Y": 0, "Sc": 0, "Ta": 0, "Ti": 0, "nitrogen": 0}, "nominal_atomic_percent": {"Si": 20.59, "Al": 11.77, "Sr": 4.41, "O": 63.23}, "method": "One small cell of this glass, which a learned potential quenched from the melt. r²SCAN in the DFT code relaxed the atoms without spin, in a cell whose volume the potential had set, and HSE06 was run on the result. A gap lies between a cell's highest filled and lowest empty levels at Γ, so tail and defect states count. The formation energy is from the elements' crystals and O₂ and N₂ molecules, with no correction. The quench is many orders of magnitude faster than any real melt's, and the glass has no hydrogen or pores, so a deposited film may be denser or lighter. This composition may crystallise or unmix when it is really melted.", "check_against_measurements": "None of these values has been checked against measurements.", "atoms_in_the_cell": {"Al": 8, "O": 50, "Si": 17, "Sr": 4}, "shows_crystalline_order": false, "formation_energy_ev_per_atom": -3.053, "r2scan_gap_ev": 4.465, "hse06_gap_ev": 5.559, "relaxation": {"converged": true, "steps": 6, "energy_change_ev": -0.096, "largest_force_left_ev_per_angstrom": 0.047}, "structure_from_the_learned_potential": {"cubic_cell_side_angstrom": 10.462, "positions_angstrom": {"Al": [[2.269, 1.966, 8.413], [10.305, 3.969, 1.124], [4.284, 1.904, 0.758], [8.717, 8.887, 1.276], [9.575, 0.708, 6.759], [4.447, 5.327, 7.598], [2.97, 3.672, 5.415], [2.984, 9.505, 7.725]], "O": [[6.665, 6.952, 4.128], [9.341, 4.258, 7.6], [8.306, 8.654, 2.959], [4.426, 2.96, 4.699], [4.242, 6.724, 3.03], [5.344, 4.037, 8.336], [1.258, 7.492, 9.559], [6.002, 4.668, 3.374], [3.538, 5.118, 6.126], [2.018, 7.276, 1.65], [2.149, 0.27, 8.532], [3.172, 10.152, 6.055], [9.963, 7.646, 1.105], [9.413, 9.606, 7.528], [7.164, 8.854, 0.454], [9.306, 0.022, 0.818], [5.857, 2.022, 10.358], [6.397, 6.54, 1.534], [0.748, 5.309, 0.483], [10.032, 5.545, 5.315], [4.527, 8.306, 0.97], [9.052, 1.091, 3.119], [0.871, 10.331, 2.419], [10.11, 4.78, 2.791], [4.673, 2.869, 2.108], [4.632, 9.03, 8.088], [6.761, 2.232, 3.852], [7.121, 8.658, 7.732], [2.29, 7.97, 7.227], [3.644, 2.382, 9.496], [8.486, 8.325, 5.4], [0.971, 3.011, 8.75], [1.419, 3.797, 4.602], [9.068, 6.878, 7.422], [5.786, 1.45, 7.897], [0.316, 2.326, 1.555], [9.252, 1.741, 8.149], [9.261, 3.553, 10.197], [6.054, 9.357, 4.545], [0.587, 0.687, 5.849], [0.968, 5.769, 7.53], [5.904, 7.12, 9.509], [8.213, 0.981, 5.636], [2.639, 2.214, 6.539], [9.188, 3.19, 4.673], [3.291, 0.661, 1.448], [2.538, 1.053, 4.039], [3.059, 9.074, 3.111], [5.467, 6.695, 7.043], [3.309, 6.01, 8.742]], "Si": [[0.837, 6.89, 0.523], [10.37, 4.234, 4.302], [10.139, 0.912, 1.917], [3.461, 7.85, 2.089], [7.322, 8.461, 4.235], [8.319, 1.884, 4.298], [5.247, 2.552, 8.906], [5.434, 3.172, 3.459], [6.002, 7.736, 0.512], [2.146, 0.881, 5.62], [2.464, 0.13, 2.698], [5.832, 6.19, 2.994], [8.566, 8.354, 7.034], [5.733, 7.871, 8.092], [1.984, 6.767, 8.279], [9.948, 5.594, 6.977], [9.831, 3.162, 8.735]], "Sr": [[10.36, 7.385, 3.58], [5.523, 0.866, 5.703], [7.567, 0.422, 9.372], [4.048, 7.766, 5.352]]}}, "structure_relaxed_by_dft": {"cubic_cell_side_angstrom": 10.462, "positions_angstrom": {"Al": [[2.258, 1.97, 8.431], [10.297, 3.959, 1.13], [4.272, 1.932, 0.757], [8.744, 8.905, 1.268], [9.572, 0.71, 6.745], [4.433, 5.325, 7.605], [2.976, 3.666, 5.426], [2.966, 9.502, 7.756]], "O": [[6.696, 6.95, 4.106], [9.312, 4.277, 7.642], [8.28, 8.681, 2.946], [4.466, 2.978, 4.729], [4.281, 6.755, 3.011], [5.322, 4.017, 8.308], [1.242, 7.487, 9.544], [5.997, 4.677, 3.357], [3.523, 5.126, 6.125], [2.068, 7.259, 1.602], [2.12, 0.278, 8.533], [3.182, 10.133, 6.075], [9.997, 7.66, 1.139], [9.401, 9.606, 7.504], [7.197, 8.859, 0.428], [9.339, 0.034, 0.813], [5.856, 2.064, 10.384], [6.44, 6.544, 1.513], [0.712, 5.314, 0.485], [10.014, 5.506, 5.33], [4.572, 8.309, 0.947], [9.03, 1.074, 3.096], [0.88, 10.343, 2.444], [10.085, 4.764, 2.81], [4.641, 2.874, 2.135], [4.611, 9.028, 8.142], [6.773, 2.246, 3.829], [7.091, 8.663, 7.693], [2.288, 7.964, 7.229], [3.639, 2.381, 9.51], [8.466, 8.333, 5.384], [0.969, 3.037, 8.728], [1.436, 3.804, 4.589], [9.078, 6.899, 7.414], [5.786, 1.428, 7.936], [0.341, 2.33, 1.59], [9.243, 1.753, 8.126], [9.262, 3.486, 10.215], [6.029, 9.35, 4.566], [0.596, 0.695, 5.841], [0.968, 5.758, 7.517], [5.928, 7.104, 9.492], [8.198, 0.954, 5.617], [2.66, 2.206, 6.541], [9.235, 3.129, 4.692], [3.273, 0.676, 1.433], [2.571, 1.038, 4.055], [3.088, 9.082, 3.074], [5.426, 6.711, 7.032], [3.298, 6.001, 8.753]], "Si": [[0.849, 6.888, 0.518], [10.375, 4.203, 4.31], [10.154, 0.915, 1.928], [3.489, 7.86, 2.055], [7.297, 8.477, 4.23], [8.315, 1.866, 4.29], [5.242, 2.548, 8.922], [5.436, 3.173, 3.462], [6.04, 7.731, 0.484], [2.161, 0.866, 5.636], [2.473, 0.142, 2.7], [5.857, 6.192, 2.97], [8.542, 8.362, 7.021], [5.716, 7.876, 8.091], [1.982, 6.757, 8.275], [9.936, 5.592, 6.994], [9.829, 3.155, 8.738]], "Sr": [[10.226, 7.305, 3.602], [5.525, 0.895, 5.73], [7.574, 0.504, 9.414], [4.038, 7.754, 5.341]]}}, "run_times": ["a learned potential's quench at 7 K/ps in LAMMPS, 4 melts to a run, 4 runs (397 to 400 atoms): 3,598 to 3,766 s each on 4 vCPUs (AMD EPYC).", "a learned potential's quench of 6 small cells in LAMMPS (82 atoms): 217 s on 4 vCPUs (AMD EPYC).", "r²SCAN relaxation, 6 runs (79 to 84 atoms): 19 to 105 s each on 16 vCPUs (AMD EPYC).", "r²SCAN single point, 6 runs (79 to 84 atoms): 8 to 12 s each on 16 vCPUs (AMD EPYC).", "HSE06 single point, 6 runs (79 to 84 atoms): 17 to 25 s each on 16 vCPUs (AMD EPYC)."]}